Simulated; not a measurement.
{"subject": "Diffusion of Ti along the Σ3 (111)[1-10] symmetric tilt boundary of Rh (fcc)", "series": ["Solutes and the host's own atoms diffusing along the Σ3 (111)[1-10] symmetric tilt boundary of Rh (fcc), in which the moving element changes", "Diffusion of Ti along grain boundaries of Rh (fcc), in which the boundary changes", "Diffusion of Ti along the Σ3 (111)[1-10] symmetric tilt boundary of metals, in which the host changes"], "method": "Plane-wave PAW r²SCAN, at a cutoff of 450 eV, with no spin–orbit coupling, zero-point energy, tunnelling or entropy. The periodic cell has 144 sites and one defect, 9.3 Å from its images. Its size is fixed, as are the atoms at its second boundary, 13.2 Å away. The perfect crystal's cell has 108 sites, and meshes that are about as dense. A learned potential proposed the defect's forms and the hops between them, some of several atoms at once, within about 4.5 Å of the boundary. An optimiser of ours then relaxed on r²SCAN's forces the forms that might be lowest, and the forms and saddles of the lowest routes, aiming at 0.03 eV/Å, on 6 k-points and with a Gaussian smearing of 0.25 eV. Those runs had no spin. Hops in which atoms pass from site to site in a ring round the cell were left out. Each relaxed hop was traced from end to end, in steps that move no atom by more than about 1 Å, so a short one may have no points but its ends and its top. No frequencies were calculated. Each energy is a single point on 30 k-points, with a search for lower electronic states, extrapolated from a smearing of 0.15 eV. There the program solves a few k-points and interpolates to the rest, and the search's trials take a coarser mesh. The other methods are such single points on r²SCAN's deciding structures, on 30 k-points, scaled to their own volume of Rh: PBEsol (360 eV, lengths × 0.9943) and RPBE (360 eV, lengths × 1.0142). Lengths, charges and moments are r²SCAN's. A route is a chain of hops that carries Ti on without end, at least partly along the named direction, and its migration barrier is its highest point over that defect's lowest form. A guest and its vacancy or extra atom travel together, within about half the cell's width, so routes on which they part are left out. Each activation energy counts from the lowest state in its own cell, so where the boundary binds the mover it can have a higher one than the crystal and still carry more. An activation energy adds the cost of forming that defect from the lowest state of Ti in the same cell, with the host's atoms taken from or given to the perfect crystal.", "known_errors": "In random cases without a gap, a second search, twice as hard and on another potential, changed the easiest direction's value by 0.03 eV on average (2% of the mean value), and by over 0.1 eV in 4 of 32, and the other direction's by 0.02 eV on average (1% of the mean value), and by over 0.1 eV in 3 of 32. In tests, mostly of metals' grain boundaries, a new search in a cell of about twice the area changed the easiest direction's value by 0.15 eV on average (8% of the mean value), and by over 0.1 eV in 7 of 12, and the other direction's by 0.13 eV on average (6% of the mean value), and by over 0.1 eV in 3 of 11. One ordered boundary or interface at 0 K isn't a real one, which is more disordered and has many routes.", "lab_check": "This sort missed its lab check, of activation energies in metals. Differences between guests in one metal were off by 0.41 eV, or 148% of their measured size. Differences between metals' self-diffusion were off by 0.50 eV, or 54% of their measured size. Most guests' measurements are of the triple product, which includes segregation, and were compared with the route's top over the guest in the perfect crystal. The median of three of our higher-energy boundaries stood for a polycrystal. Each was taken in its easiest direction, though a real polycrystal needs the harder ones too.", "clean_boundary": {"method": "r²SCAN", "crystal": "fcc", "sigma": 3, "disorientation_deg": 60.0, "energy_J_m2": 0.133, "excess_volume_A": 0.0, "work_of_separation_J_m2": 4.39, "roomiest_hole_radius_A": 1.9, "roomiest_hole_radius_in_the_bulk_A": 1.9, "repeat_in_coincidence_cells": 1, "found_by": "A search of 3,485 trials on interatomic potentials, ranked by the learned PET-MAD, varied the grains' slide, the boundary's number of atoms and its repeat, at the crystal's composition. r²SCAN relaxed the lowest candidates, and this is the lowest of those that ended soundly, or the simplest that ties with it."}, "in_the_perfect_crystal": [{"defect": "Ti on a site", "searched": {"PET-MAD": {"starts": 5, "forms": 1}, "r²SCAN": {"forms": 1}}, "forms": [{"form": "A", "Ti": {"neighbours_A": {"Rh": [2.67, 2.67, 2.67, 2.67, 2.67, 2.67, 2.67, 2.68, 2.68, 2.68, 2.68, 2.68]}, "next_atom_beyond_those_A": 3.79, "Voronoi_volume_A3": 13.5, "from_the_nearest_Rh_site_A": 0.0, "Bader_charge_e": 1.55}, "over_the_lowest_form_eV": {"r²SCAN": 0.0}}], "lowest_form_over_the_lowest_state_of_Ti_here_eV": {"r²SCAN": 0.0, "PBEsol": 0.0, "RPBE": 0.0}}, {"defect": "Ti in place of Rh, with one Rh vacancy", "searched": {"PET-MAD": {"starts": 20, "forms": 6, "paths": 15}, "r²SCAN": {"forms": 5, "paths": 3, "further_tops_looked_at": 3}}, "forms": [{"form": "A", "Ti": {"neighbours_A": {"Rh": [2.65, 2.65, 2.65, 2.65, 2.68, 2.68, 2.68, 2.69, 2.7, 2.7, 2.7, 2.74]}, "next_atom_beyond_those_A": 3.75, "Voronoi_volume_A3": 13.6, "from_the_nearest_Rh_site_A": 0.05, "Bader_charge_e": 1.56}, "emptiest_Rh_site_before_it_was_emptied": {"neighbours_A": {"Rh": [2.69, 2.69, 2.69, 2.69, 2.69, 2.69, 2.69, 2.69, 2.69, 2.69, 2.69, 2.69]}, "next_atom_beyond_those_A": 3.8, "Voronoi_volume_A3": 13.7}, "nearest_atom_to_that_site_now_A": 2.64, "Ti_to_that_A": 5.32, "over_the_lowest_form_eV": {"r²SCAN": 0.0}}, {"form": "B", "Ti": {"neighbours_A": {"Rh": [2.67, 2.68, 2.68, 2.68, 2.68, 2.68, 2.68, 2.68, 2.68, 2.68, 2.68, 2.68]}, "next_atom_beyond_those_A": 3.79, "Voronoi_volume_A3": 13.6, "from_the_nearest_Rh_site_A": 0.0, "Bader_charge_e": 1.56}, "emptiest_Rh_site_before_it_was_emptied": {"neighbours_A": {"Rh": [2.69, 2.69, 2.69, 2.69, 2.69, 2.69, 2.69, 2.69, 2.69, 2.69, 2.69, 2.69]}, "next_atom_beyond_those_A": 3.8, "Voronoi_volume_A3": 13.7}, "nearest_atom_to_that_site_now_A": 2.63, "Ti_to_that_A": 7.11, "over_the_lowest_form_eV": {"r²SCAN": 0.05}}, {"form": "C", "Ti": {"neighbours_A": {"Rh": [2.61, 2.62, 2.62, 2.62, 2.67, 2.67, 2.72, 2.72, 2.72, 2.72, 2.76]}, "next_atom_beyond_those_A": 3.69, "Voronoi_volume_A3": 14.6, "from_the_nearest_Rh_site_A": 0.1, "Bader_charge_e": 1.55}, "emptiest_Rh_site_before_it_was_emptied": {"neighbours_A": {"Rh": [2.69, 2.69, 2.69, 2.69, 2.69, 2.69, 2.69, 2.69, 2.69, 2.69, 2.69, 2.69]}, "next_atom_beyond_those_A": 3.8, "Voronoi_volume_A3": 13.7}, "nearest_atom_to_that_site_now_A": 2.59, "Ti_to_that_A": 2.59, "over_the_lowest_form_eV": {"r²SCAN": 0.17}}], "lowest_form_over_the_lowest_state_of_Ti_here_eV": {"r²SCAN": 1.72, "PBEsol": 1.97, "RPBE": 1.62}, "main_hops": [{"hop": 1, "between_forms": ["C", "C"], "atoms_that_move_A": [["Ti", 2.49]], "Ti_at_the_top": {"neighbours_A": {"Rh": [2.4, 2.41, 2.41, 2.41]}, "next_atom_beyond_those_A": 2.93, "Voronoi_volume_A3": 16.9, "Bader_charge_e": 1.55}, "top_over_its_two_ends_eV": {"r²SCAN": [1.1, 1.1]}, "top_over_the_lowest_form_eV": {"r²SCAN": 1.27}}, {"hop": 2, "between_forms": ["C", "C"], "atoms_that_move_A": [["Rh", 2.62]], "Rh_at_the_top": {"neighbours_A": {"Ti": [2.34], "Rh": [2.47, 2.49, 2.57, 2.81, 2.82, 3.02, 3.02]}, "next_atom_beyond_those_A": 3.42, "Voronoi_volume_A3": 17.2, "Bader_charge_e": -0.13}, "top_over_its_two_ends_eV": {"r²SCAN": [1.83, 1.83]}, "top_over_the_lowest_form_eV": {"r²SCAN": 2.0}}], "lowest_route_in_any_direction": {"hops_in_a_repeat": 4, "repeat_A": 2.69, "highest_hop": 2, "migration_barrier_eV": {"r²SCAN": 2.0, "PBEsol": 2.11, "RPBE": 1.84}}}, {"defect": "Ti as an interstitial, or on a site beside an interstitial Rh atom", "not_calculated": "The learned potential put this defect's forms, and any routes that it found, over 1 eV above another's."}], "at_the_boundary": [{"defect": "Ti on a site", "searched": {"PET-MAD": {"starts": 15, "forms": 3}, "r²SCAN": {"forms": 3}}, "forms": [{"form": "A", "Ti": {"height_A": 2.16, "neighbours_A": {"Rh": [2.66, 2.66, 2.66, 2.67, 2.67, 2.67, 2.67, 2.67, 2.67, 2.7, 2.7, 2.7]}, "next_atom_beyond_those_A": 3.78, "Voronoi_volume_A3": 13.5, "from_the_nearest_Rh_site_A": 0.04, "Bader_charge_e": 1.55}, "over_the_lowest_form_eV": {"r²SCAN": 0.0}}, {"form": "B", "Ti": {"height_A": 0.0, "neighbours_A": {"Rh": [2.67, 2.67, 2.67, 2.67, 2.67, 2.67, 2.68, 2.68, 2.68, 2.68, 2.68, 2.68]}, "next_atom_beyond_those_A": 3.8, "Voronoi_volume_A3": 13.5, "from_the_nearest_Rh_site_A": 0.01, "Bader_charge_e": 1.55}, "over_the_lowest_form_eV": {"r²SCAN": 0.07}}], "lowest_form_over_the_lowest_state_of_Ti_here_eV": {"r²SCAN": 0.0, "PBEsol": 0.0, "RPBE": 0.0}}, {"defect": "Ti in place of Rh, with one Rh vacancy", "searched": {"PET-MAD": {"starts": 59, "forms": 30, "paths": 88}, "r²SCAN": {"forms": 5, "paths": 4, "further_tops_looked_at": 4}}, "forms": [{"form": "A", "Ti": {"height_A": 0.0, "neighbours_A": {"Rh": [2.66, 2.66, 2.66, 2.66, 2.66, 2.66, 2.69, 2.69, 2.69, 2.72, 2.72, 2.72]}, "next_atom_beyond_those_A": 3.8, "Voronoi_volume_A3": 13.6, "from_the_nearest_Rh_site_A": 0.01, "Bader_charge_e": 1.56}, "emptiest_Rh_site_before_it_was_emptied": {"height_A": 0.0, "neighbours_A": {"Rh": [2.69, 2.69, 2.69, 2.69, 2.69, 2.69, 2.69, 2.69, 2.69, 2.69, 2.69, 2.69]}, "next_atom_beyond_those_A": 3.8, "Voronoi_volume_A3": 13.8}, "nearest_atom_to_that_site_now_A": 2.65, "Ti_to_that_A": 5.37, "over_the_lowest_form_eV": {"r²SCAN": 0.0}}, {"form": "B", "Ti": {"height_A": 2.17, "neighbours_A": {"Rh": [2.66, 2.66, 2.66, 2.68, 2.68, 2.68, 2.69, 2.69, 2.69, 2.72, 2.72, 2.72]}, "next_atom_beyond_those_A": 3.77, "Voronoi_volume_A3": 13.7, "from_the_nearest_Rh_site_A": 0.03, "Bader_charge_e": 1.57}, "emptiest_Rh_site_before_it_was_emptied": {"height_A": 2.2, "neighbours_A": {"Rh": [2.68, 2.68, 2.68, 2.69, 2.69, 2.69, 2.69, 2.69, 2.69, 2.69, 2.69, 2.69]}, "next_atom_beyond_those_A": 3.8, "Voronoi_volume_A3": 13.7}, "nearest_atom_to_that_site_now_A": 2.64, "Ti_to_that_A": 5.37, "over_the_lowest_form_eV": {"r²SCAN": 0.01}}, {"form": "C", "Ti": {"height_A": 0.0, "neighbours_A": {"Rh": [2.61, 2.61, 2.61, 2.64, 2.66, 2.66, 2.71, 2.71, 2.72, 2.73, 2.77]}, "next_atom_beyond_those_A": 3.69, "Voronoi_volume_A3": 14.6, "from_the_nearest_Rh_site_A": 0.1, "Bader_charge_e": 1.54}, "emptiest_Rh_site_before_it_was_emptied": {"height_A": 0.0, "neighbours_A": {"Rh": [2.69, 2.69, 2.69, 2.69, 2.69, 2.69, 2.69, 2.69, 2.69, 2.69, 2.69, 2.69]}, "next_atom_beyond_those_A": 3.8, "Voronoi_volume_A3": 13.8}, "nearest_atom_to_that_site_now_A": 2.59, "Ti_to_that_A": 2.59, "over_the_lowest_form_eV": {"r²SCAN": 0.28}}, {"form": "D", "Ti": {"height_A": 0.0, "neighbours_A": {"Rh": [2.65, 2.65, 2.65, 2.65, 2.67, 2.67, 2.68, 2.68, 2.7, 2.7, 2.7, 2.7]}, "next_atom_beyond_those_A": 3.79, "Voronoi_volume_A3": 13.5, "from_the_nearest_Rh_site_A": 0.01, "Bader_charge_e": 1.54}, "emptiest_Rh_site_before_it_was_emptied": {"height_A": 0.0, "neighbours_A": {"Rh": [2.69, 2.69, 2.69, 2.69, 2.69, 2.69, 2.69, 2.69, 2.69, 2.69, 2.69, 2.69]}, "next_atom_beyond_those_A": 3.8, "Voronoi_volume_A3": 13.8}, "nearest_atom_to_that_site_now_A": 2.64, "Ti_to_that_A": 4.64, "over_the_lowest_form_eV": {"r²SCAN": 0.37}}], "lowest_form_over_the_lowest_state_of_Ti_here_eV": {"r²SCAN": 1.49, "PBEsol": 1.71, "RPBE": 1.39}, "main_hops": [{"hop": 1, "between_forms": ["C", "C"], "atoms_that_move_A": [["Ti", 2.49]], "Ti_at_the_top": {"height_A": 0.0, "neighbours_A": {"Rh": [2.33, 2.44, 2.44, 2.47, 2.87, 2.87, 2.87, 2.87]}, "next_atom_beyond_those_A": 3.43, "Voronoi_volume_A3": 16.7, "Bader_charge_e": 1.55}, "top_over_its_two_ends_eV": {"r²SCAN": [0.96, 0.96]}, "top_over_the_lowest_form_eV": {"r²SCAN": 1.24}}, {"hop": 2, "between_forms": ["A", "D"], "atoms_that_move_A": [["Rh", 2.63]], "Rh_at_the_top": {"height_A": 0.0, "neighbours_A": {"Rh": [2.4, 2.48, 2.48, 2.54, 2.84, 2.84, 2.85, 2.86]}, "next_atom_beyond_those_A": 3.43, "Voronoi_volume_A3": 17.1, "Bader_charge_e": 0.06}, "top_over_its_two_ends_eV": {"r²SCAN": [1.82, 1.45]}, "top_over_the_lowest_form_eV": {"r²SCAN": 1.82}}, {"hop": 3, "between_forms": ["C", "A"], "atoms_that_move_A": [["Rh", 2.59]], "Rh_at_the_top": {"height_A": 0.0, "neighbours_A": {"Rh": [2.39, 2.48, 2.48, 2.53, 2.83, 2.83, 2.85, 2.85]}, "next_atom_beyond_those_A": 3.41, "Voronoi_volume_A3": 17.0, "Bader_charge_e": 0.06}, "top_over_its_two_ends_eV": {"r²SCAN": [1.55, 1.82]}, "top_over_the_lowest_form_eV": {"r²SCAN": 1.82}}], "lowest_route_along_[1-10]": {"hops_in_a_repeat": 7, "repeat_A": {"[1-10]": 2.69, "[11-2]": 0.0}, "highest_hop": 3, "migration_barrier_eV": {"r²SCAN": 1.82, "PBEsol": 1.92, "RPBE": 1.67}}, "lowest_route_along_[11-2]": {"hops_in_a_repeat": 7, "repeat_A": {"[1-10]": 1.34, "[11-2]": 2.33}, "highest_hop": 3, "migration_barrier_eV": {"r²SCAN": 1.82, "PBEsol": 1.92, "RPBE": 1.67}}}, {"defect": "Ti as an interstitial, or on a site beside an interstitial Rh atom", "not_calculated": "The learned potential put this defect's forms, and any routes that it found, over 1 eV above another's."}], "result": {"in the perfect crystal": {"carried_in_r²SCAN_by": "Ti in place of Rh, with one Rh vacancy", "activation_energy_eV": {"r²SCAN": 3.72, "PBEsol": 4.07, "RPBE": 3.46}}, "along [1-10]": {"carried_in_r²SCAN_by": "Ti in place of Rh, with one Rh vacancy", "activation_energy_eV": {"r²SCAN": 3.31, "PBEsol": 3.63, "RPBE": 3.07}}, "along [11-2]": {"carried_in_r²SCAN_by": "Ti in place of Rh, with one Rh vacancy", "activation_energy_eV": {"r²SCAN": 3.31, "PBEsol": 3.63, "RPBE": 3.07}}, "segregation_energy_eV_negative_if_bound": {"r²SCAN": -0.1, "PBEsol": -0.1, "RPBE": -0.08}, "easiest_top_over_the_lowest_state_in_the_perfect_crystal_eV": {"r²SCAN": 3.21, "PBEsol": 3.54, "RPBE": 2.98}, "easiest_direction_less_the_perfect_crystal_eV": {"r²SCAN": -0.42, "PBEsol": -0.44, "RPBE": -0.39}, "agreement": "The methods agree on the sign. In r²SCAN, PBEsol and RPBE the activation energy is lower along the boundary. They span 0.05 eV, or 11% of the largest.", "with_the_segregation_energy_counted": {"about": "That difference plus the segregation energy is the change in the activation energy of the flux of Ti, while it's dilute and in equilibrium with the perfect crystal. A strongly bound one soon fills its sites, and then gains less.", "easiest_direction_less_the_perfect_crystal_eV": {"r²SCAN": -0.51, "PBEsol": -0.54, "RPBE": -0.48}, "agreement": "The methods agree on the sign. In r²SCAN, PBEsol and RPBE that flux has a lower activation energy along the boundary. They span 0.06 eV, or 11% of the largest."}, "log10_rates": {"about": "The common logarithm of (kT/h) exp(−E/kT), per second, with that activation energy as E. The prefactor is assumed, and entropies and correlation are left out, so it may be off by a few powers of ten.", "at_100_C": {"easiest direction": {"r²SCAN": -31.8, "PBEsol": -36.1, "RPBE": -28.6, "spread": 7.5}, "perfect crystal": {"r²SCAN": -37.4, "PBEsol": -42.1, "RPBE": -33.8, "spread": 8.3}}, "at_400_C": {"easiest direction": {"r²SCAN": -11.6, "PBEsol": -14.0, "RPBE": -9.8, "spread": 4.2}, "perfect crystal": {"r²SCAN": -14.7, "PBEsol": -17.3, "RPBE": -12.8, "spread": 4.5}}}}, "structures": {"of": "Ti in place of Rh, with one Rh vacancy, at the boundary, relaxed in r²SCAN", "cell_A": [[8.0623, 4.6548, 0.0], [-8.0623, 4.6548, 0.0], [0.0, 0.0, 26.3366]], "boundary_at_z_A": 13.17, "symbols": "Rh Rh Rh Rh Rh Rh Rh Rh Rh Rh Rh Rh Rh Rh Rh Rh Rh Rh Rh Rh Rh Rh Rh Rh Rh Rh Rh Rh Rh Rh Rh Rh Rh Rh Rh Rh Rh Rh Rh Rh Rh Rh Rh Rh Rh Rh Rh Rh Rh Rh Rh Rh Rh Rh Rh Rh Rh Rh Rh Rh Rh Rh Rh Rh Rh Rh Rh Rh Rh Rh Rh Rh Rh Rh Rh Rh Rh Rh Rh Rh Rh Rh Rh Rh Rh Rh Rh Rh Rh Rh Rh Rh Rh Rh Rh Rh Rh Rh Rh Rh Rh Rh Rh Rh Rh Rh Rh Rh Rh Rh Rh Rh Rh Rh Rh Rh Rh Rh Rh Rh Rh Rh Rh Rh Rh Rh Rh Rh Rh Rh Rh Rh Rh Rh Rh Rh Rh Rh Rh Rh Rh Rh Ti", "lowest_form_A": [[-3.36, 5.82, 0.0], [-2.02, 3.49, 0.0], [-0.67, 5.82, 0.0], [0.67, 8.15, 0.0], [0.67, 3.49, 0.0], [2.02, 5.82, 0.0], [3.36, 8.15, 0.0], [2.02, 1.16, 0.0], [3.36, 3.49, 0.0], [4.7, 5.82, 0.0], [6.05, 3.49, 0.0], [7.39, 5.82, 0.0], [-4.7, 5.04, 2.2], [-2.02, 6.59, 4.39], [-3.36, 5.82, 6.6], [-4.7, 5.04, 8.8], [-2.03, 6.59, 11.01], [-2.03, 6.59, 15.33], [-4.7, 5.04, 17.54], [-3.36, 5.82, 19.74], [-2.02, 6.59, 21.94], [-4.7, 5.04, 24.13], [-3.36, 2.72, 2.2], [-0.67, 4.26, 4.4], [-2.02, 3.49, 6.6], [-3.37, 2.7, 8.77], [-0.67, 4.27, 10.99], [-2.01, 3.48, 13.17], [-0.67, 4.27, 15.35], [-3.37, 2.7, 17.57], [-2.02, 3.49, 19.74], [-0.67, 4.26, 21.94], [-3.36, 2.72, 24.13], [-2.02, 5.04, 2.2], [0.67, 6.59, 4.39], [-0.68, 5.81, 6.59], [-2.02, 5.04, 8.8], [0.69, 6.58, 11.01], [-0.64, 5.8, 13.17], [0.68, 6.58, 15.33], [-2.02, 5.04, 17.54], [-0.68, 5.81, 19.75], [0.67, 6.59, 21.95], [-2.02, 5.04, 24.13], [-0.67, 7.37, 2.2], [2.01, 8.92, 4.4], [0.67, 8.14, 6.59], [-0.66, 7.37, 8.77], [2.01, 8.9, 10.99], [0.68, 8.12, 13.17], [2.01, 8.9, 15.35], [-0.66, 7.37, 17.57], [0.67, 8.14, 19.75], [2.01, 8.92, 21.94], [-0.68, 7.37, 24.13], [-0.67, 2.71, 2.2], [2.01, 4.26, 4.39], [0.67, 3.49, 6.59], [-0.68, 2.71, 8.79], [2.01, 4.28, 11.01], [0.68, 3.5, 13.17], [2.01, 4.28, 15.33], [-0.68, 2.71, 17.55], [0.67, 3.49, 19.75], [2.01, 4.27, 21.95], [-0.67, 2.71, 24.13], [0.67, 5.04, 2.2], [3.36, 6.59, 4.39], [2.01, 5.82, 6.6], [0.67, 5.05, 8.79], [3.34, 6.58, 11.01], [3.34, 6.58, 15.33], [0.67, 5.05, 17.54], [2.01, 5.82, 19.74], [3.36, 6.59, 21.94], [0.67, 5.04, 24.14], [2.01, 7.37, 2.2], [4.7, 8.92, 4.4], [3.36, 8.15, 6.59], [2.02, 7.37, 8.8], [4.7, 8.92, 11.01], [3.32, 8.12, 13.17], [4.7, 8.92, 15.33], [2.02, 7.37, 17.54], [3.35, 8.15, 19.75], [4.7, 8.92, 21.94], [2.01, 7.37, 24.13], [0.67, 0.39, 2.2], [3.36, 1.94, 4.39], [2.01, 1.17, 6.6], [0.67, 0.39, 8.79], [3.36, 1.93, 11.01], [2.0, 1.16, 13.17], [3.36, 1.93, 15.33], [0.67, 0.39, 17.55], [2.01, 1.17, 19.74], [3.36, 1.94, 21.94], [0.67, 0.39, 24.13], [2.02, 2.71, 2.2], [4.7, 4.27, 4.4], [3.36, 3.49, 6.59], [2.0, 2.72, 8.77], [4.68, 4.27, 10.99], [3.35, 3.52, 13.17], [4.68, 4.27, 15.35], [2.0, 2.72, 17.57], [3.36, 3.49, 19.75], [4.7, 4.27, 21.94], [2.01, 2.71, 24.13], [3.36, 5.04, 2.2], [6.04, 6.59, 4.39], [4.7, 5.81, 6.59], [3.35, 5.04, 8.79], [6.03, 6.6, 10.98], [4.68, 5.82, 13.17], [6.03, 6.6, 15.36], [3.35, 5.04, 17.54], [4.7, 5.81, 19.75], [6.04, 6.59, 21.94], [3.36, 5.04, 24.13], [4.7, 2.71, 2.2], [7.39, 4.26, 4.39], [6.05, 3.48, 6.6], [4.7, 2.71, 8.8], [7.38, 4.25, 10.98], [6.04, 3.5, 13.17], [7.38, 4.25, 15.36], [4.7, 2.71, 17.54], [6.05, 3.48, 19.74], [7.39, 4.26, 21.94], [4.7, 2.71, 24.13], [6.04, 5.04, 2.2], [8.73, 6.59, 4.39], [7.39, 5.82, 6.59], [6.04, 5.04, 8.79], [8.74, 6.6, 10.98], [7.38, 5.82, 13.17], [8.74, 6.6, 15.36], [6.04, 5.04, 17.55], [7.39, 5.82, 19.75], [8.73, 6.59, 21.94], [6.04, 5.04, 24.13], [-3.37, 5.81, 13.17]], "top_of_the_easiest_route_A": [[-3.36, 5.82, 0.0], [-2.02, 3.49, 0.0], [-0.67, 5.82, 0.0], [0.67, 8.15, 0.0], [0.67, 3.49, 0.0], [2.02, 5.82, 0.0], [3.36, 8.15, 0.0], [2.02, 1.16, 0.0], [3.36, 3.49, 0.0], [4.7, 5.82, 0.0], [6.05, 3.49, 0.0], [7.39, 5.82, 0.0], [-4.7, 5.04, 2.2], [-2.02, 6.59, 4.39], [-3.36, 5.81, 6.6], [-4.7, 5.04, 8.79], [-2.02, 6.57, 11.01], [-2.02, 6.57, 15.32], [-4.7, 5.04, 17.54], [-3.36, 5.82, 19.74], [-2.02, 6.59, 21.94], [-4.7, 5.04, 24.13], [-3.36, 2.72, 2.2], [-0.67, 4.26, 4.39], [-2.02, 3.49, 6.58], [-3.36, 2.7, 8.75], [-0.71, 4.23, 11.05], [-0.71, 4.23, 15.28], [-3.37, 2.7, 17.59], [-2.02, 3.49, 19.75], [-0.67, 4.26, 21.94], [-3.36, 2.72, 24.14], [-2.02, 5.04, 2.2], [0.67, 6.59, 4.39], [-0.68, 5.82, 6.6], [-2.01, 5.04, 8.81], [0.66, 6.59, 10.98], [-0.66, 5.84, 13.17], [0.66, 6.59, 15.36], [-2.02, 5.04, 17.52], [-0.68, 5.82, 19.74], [0.67, 6.59, 21.94], [-2.02, 5.04, 24.13], [-0.67, 7.37, 2.2], [2.01, 8.92, 4.39], [0.67, 8.15, 6.59], [-0.66, 7.38, 8.77], [2.0, 8.93, 10.99], [0.68, 8.17, 13.17], [2.0, 8.93, 15.35], [-0.66, 7.38, 17.57], [0.67, 8.15, 19.74], [2.01, 8.92, 21.94], [-0.67, 7.37, 24.13], [-0.67, 2.71, 2.2], [2.01, 4.26, 4.39], [0.67, 3.49, 6.59], [-0.68, 2.71, 8.79], [2.04, 4.28, 10.96], [0.88, 3.61, 13.17], [2.04, 4.28, 15.38], [-0.68, 2.71, 17.55], [0.67, 3.49, 19.74], [2.01, 4.27, 21.94], [-0.67, 2.71, 24.14], [0.67, 5.04, 2.2], [3.35, 6.59, 4.39], [2.01, 5.82, 6.6], [0.66, 5.04, 8.8], [3.36, 6.62, 10.97], [2.04, 5.86, 13.17], [3.36, 6.62, 15.37], [0.66, 5.04, 17.53], [2.01, 5.81, 19.74], [3.36, 6.59, 21.95], [0.67, 5.04, 24.13], [2.01, 7.37, 2.2], [4.7, 8.92, 4.39], [3.36, 8.15, 6.58], [2.01, 7.37, 8.78], [4.69, 8.91, 11.01], [3.41, 8.16, 13.17], [4.69, 8.91, 15.33], [2.01, 7.37, 17.55], [3.36, 8.15, 19.75], [4.7, 8.92, 21.94], [2.01, 7.37, 24.13], [0.67, 0.39, 2.2], [3.36, 1.94, 4.39], [2.02, 1.16, 6.6], [0.67, 0.4, 8.8], [3.36, 1.93, 11.0], [2.0, 1.14, 13.17], [3.36, 1.93, 15.34], [0.67, 0.4, 17.53], [2.02, 1.16, 19.74], [3.36, 1.94, 21.94], [0.67, 0.39, 24.13], [2.01, 2.71, 2.2], [4.7, 4.26, 4.39], [3.36, 3.48, 6.59], [1.99, 2.72, 8.78], [4.72, 4.25, 10.97], [3.42, 3.48, 13.17], [4.72, 4.25, 15.37], [1.99, 2.72, 17.56], [3.35, 3.48, 19.74], [4.7, 4.26, 21.94], [2.01, 2.71, 24.13], [3.36, 5.04, 2.2], [6.04, 6.59, 4.39], [4.7, 5.82, 6.57], [3.36, 5.04, 8.78], [5.99, 6.56, 10.9], [4.68, 5.81, 13.17], [5.99, 6.56, 15.43], [3.36, 5.04, 17.56], [4.7, 5.82, 19.76], [6.04, 6.59, 21.95], [3.36, 5.04, 24.13], [4.7, 2.71, 2.2], [7.39, 4.27, 4.39], [6.04, 3.49, 6.58], [4.7, 2.7, 8.79], [7.38, 4.27, 11.0], [6.07, 3.52, 13.17], [7.38, 4.27, 15.34], [4.7, 2.7, 17.54], [6.04, 3.49, 19.75], [7.39, 4.27, 21.95], [4.7, 2.71, 24.13], [6.04, 5.04, 2.2], [8.73, 6.59, 4.39], [7.39, 5.82, 6.59], [6.05, 5.03, 8.77], [8.69, 6.6, 11.04], [6.89, 7.03, 13.17], [8.7, 6.6, 15.3], [6.05, 5.03, 17.56], [7.39, 5.82, 19.75], [8.73, 6.59, 21.94], [6.04, 5.04, 24.14], [-3.33, 5.79, 13.17]]}, "run_times": ["search for forms and paths on the learned potential PET-MAD, 14 runs (107 to 144 atoms): 3 to 2,741 s each on 8 vCPUs (AMD EPYC, Intel Xeon).", "search for forms and paths on the learned potential PET-MAD, 2 runs (143 to 145 atoms): 297 to 7,358 s each on 16 vCPUs (AMD EPYC, Intel Xeon).", "force constants on the learned potential PET-MAD, from which DFT's optimiser starts, 7 runs (143 to 144 atoms): 44 to 112 s each on 8 vCPUs (AMD EPYC, Intel Xeon).", "r²SCAN relaxations of forms, paths and saddles in the DFT code, 9 runs (143 to 144 atoms): 13 to 56 s each on one H100.", "r²SCAN single point, with a search for lower electronic states, in the DFT code, 15 runs (107 to 144 atoms): 35 to 72 s each on one H100.", "PBEsol stresses of the perfect crystal, for its lattice, in the DFT code (1 atoms): 6 s on 16 vCPUs (AMD EPYC).", "PBEsol single point, with a search for lower electronic states, in the DFT code, 5 runs (143 to 144 atoms): 27 to 32 s each on one H100.", "RPBE stresses of the perfect crystal, for its lattice, in the DFT code (1 atoms): 5 s on 16 vCPUs (AMD EPYC).", "RPBE single point, with a search for lower electronic states, in the DFT code, 5 runs (143 to 144 atoms): 30 to 39 s each on one H100.", "r²SCAN single point, with a search for lower electronic states, in the DFT code, 2 runs (108 to 144 atoms): 39 to 54 s each on one H200.", "PBEsol single point, with a search for lower electronic states, in the DFT code (144 atoms): 29 s on one H200.", "RPBE single point, with a search for lower electronic states, in the DFT code (144 atoms): 31 s on one H200.", "r²SCAN relaxations of forms, paths and saddles in the DFT code, 8 runs (107 to 108 atoms): 239 to 1,848 s each on 8 vCPUs (AMD EPYC, Intel Xeon).", "PBEsol single point, with a search for lower electronic states, in the DFT code, 5 runs (107 to 108 atoms): 139 to 743 s each on 8 vCPUs (AMD EPYC, Intel Xeon).", "RPBE single point, with a search for lower electronic states, in the DFT code, 5 runs (107 to 108 atoms): 259 to 891 s each on 8 vCPUs (AMD EPYC, Intel Xeon)."]}